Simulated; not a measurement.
{"material": "I4₁md TaP(101) on Ia-3d Y₃Al₅O₁₂(110)", "family": "metals on semiconductors and insulators", "design": {"substrate": "Y3Al5O12", "film": "TaP", "fit": 1}, "method": "One abrupt interface between two stoichiometric slabs in vacuum, at 0 K, with the film strained to the substrate. Indices are on the axes of each space group's standard setting. Each crystal was relaxed beforehand in r²SCAN+rVV10 in VASP. The learned potential PET-MAD ranked its faces and endings, and with D3 chose the arrangement, and but for magnetic metals and some other magnets set the film's thinning and inner displacements and each slab's far face, which DFT holds as they are. r²SCAN+rVV10 in our DFT code (PAW, 480 eV, dipole correction) relaxed up to 6 Å on each side of the interface, and the same atoms of each slab alone, for up to three pairs of endings. The values are those of the pair with the highest work of separation less the cost of its two cuts, which is the potential's less what the bare slabs gain in DFT. Band edges are those of the unstrained bulk crystals in HSE06, plus any spin–orbit shift from r²SCAN in VASP, lined up by the atoms' potentials in each slab's middle, and followed to the interface along any field there.", "check_against_measurements": {"summary": "The barriers were compared with published measurements on 249 pairs, whatever face was measured and with a pair's two barriers related by its measured gap, and were 0.45 eV off for electrons and 0.53 for holes (root mean square), with the largest misses on wide gaps. Their differences between two substrates under one metal beat predicting none, though for electrons only narrowly without the gaps of over 5 eV, but those between two metals on one substrate didn't: they were 0.44 eV off against 0.38, though 70% of those measured at 0.2 eV or more had the right sign. The works were compared with those of 62 pairs, mostly from liquid drops on ceramics or glass and then raised by 28% (the median by which the solid metals' calculated surface energies exceed their liquids' measured surface tensions), and were 0.76 J/m² too high on average, most of all on nitrides, SiC and diamond, and their differences were worse than predicting none (1.04 against 0.54 J/m²). The dipole is unchecked. Where two metals' barriers were calculated to differ by 0.65 eV or more, the measured difference was typically a third of that, so a ranking of metals is the calculation's, and may not hold in real contacts. The 25 electron barriers that were calculated at 0.6 eV or less, with 1.5 eV or more for holes, were 0.5 eV too low on average. About a fifth of the library was added after this comparison: most of its magnets, ordered alloys and semimetals, every crystal of over 24 atoms, and those with Pr, Nd or a noble gas. Eleven electron barriers with those metals, seven of them Cr's, were then 0.77 eV off, or 0.43 without Cr on BN, which was 2.2 eV too low. Three more were stopped unfinished.", "properties": {"electron barrier": {"bar": "missed, with an error in a change of substrate of 0.63 eV, against a bar of 0.40 and 1.31 for predicting no change", "least_change_taken_as_resolved": "0.65 eV"}, "hole barrier": {"bar": "missed, with an error in a change of substrate of 0.80 eV, against a bar of 0.40 and 1.71 for predicting no change", "least_change_taken_as_resolved": "0.8 eV"}}, "failed": {"a barrier's change between two metals on one substrate": "an error of 0.44 eV, against a bar of 0.40 and 0.38 for predicting no change", "work of separation": "an error in a change of 1.04 J/m², against a bar of 0.45 and 0.54 for predicting no change"}}, "known_limit": "Against measurements of liquid metals on crystals with a gap, this method's works of separation did worse than predicting no change. They are those of ideal, clean faces, and can be many times the measured ones, above all on diamond, SiC and nitrides.", "warnings": ["Only those faces of Y₃Al₅O₁₂ that have small cells were tried, so it may have one of lower energy.", "Nothing tests how far the two crystals would react in time, or whether this interface could be grown. Other faces, endings or oxygen contents can give very different values."], "caution": "Some of these results are doubtful; see the notes after them.", "substrate": {"formula": "Y3Al5O12", "space_group": "Ia-3d", "lattice_lengths_A": [11.98, 11.98, 11.98], "face": "(110)", "cells_in_the_ending": 1, "outer_planes_before_relaxing": "O, YAl at 0.4 Å, O₃ at 1.0 Å, Y₂Al₂O₄ at 1.6 Å (the cut goes through a plane of O₄, and leaves it partly filled, with O)", "on_the_relaxed_bare_face": "each element's outermost atom lies at a depth of 0.0 Å for O, 0.6 Å for Y and 0.7 Å for Al", "hse06_gap_eV": 6.25, "r2scan_rvv10_gap_without_spin_orbit_coupling_eV": 5.06, "spin_orbit_coupling_included": true, "bare_ionisation_energy_eV": 7.45, "bare_electron_affinity_eV": 1.2}, "film": {"formula": "TaP", "space_group": "I4_1md", "lattice_lengths_A": [3.318, 3.318, 11.35], "face": "(101)", "cells_in_the_ending": 1, "outer_planes_before_relaxing": "P, Ta at 0.5 Å, Ta at 1.3 Å, P at 2.4 Å", "on_the_relaxed_bare_face": "each element's outermost atom lies at a depth of 0.0 Å for P and 0.6 Å for Ta", "note": "The lattice lengths are the unstrained crystal's, and the bare levels the strained film's.", "bare_work_function_eV": 4.72}, "fit": "5 cells of TaP(101) on 1 of Y₃Al₅O₁₂(110), with [1-5-1] along [1-1-1], in 101.5 Å² and 280 atoms; the film is strained by +2.1% and +1.3% in the plane and −1.1% along its normal", "values": {"electron_barrier_eV": 2.16, "hole_barrier_eV": 4.08, "work_of_separation_J_per_m2": 1.87, "shortest_distance_across_A": 1.68, "interface_dipole_eV": 1.36}, "standard_errors": {}, "definitions": {"electron_barrier_eV": "The substrate's conduction edge less the Fermi level.", "hole_barrier_eV": "The Fermi level less the substrate's valence edge.", "work_of_separation_J_per_m2": "The energy to part the interface into two relaxed slabs, with the film still strained.", "shortest_distance_across_A": "The shortest distance between an atom of the substrate and one of the film.", "interface_dipole_eV": "How far joining raises the film's levels against the substrate's, from where a common vacuum level puts them."}, "search": ["the learned potential PET-MAD, with D3's dispersion, relaxed 32 placings of 2 pairs of endings, and has a work of separation of 1.94 J/m² for this one", "Y₃Al₅O₁₂ ends, before relaxing and in one cell of its face, in O, YAl at 0.4 Å, O₃ at 1.0 Å, Y₂Al₂O₄ at 1.6 Å (the cut goes through a plane of O₄, and leaves it partly filled, with O)", "TaP ends, before relaxing and in one cell of its face, in P, Ta at 0.5 Å, Ta at 1.3 Å, P at 2.4 Å"], "other_endings": ["in the same DFT with TaP ending in P, P at 0.8 Å, Ta at 1.3 Å, Ta at 2.1 Å, which ranks 0.85 J/m² behind: electron barrier 3.68 eV, hole barrier 2.57 eV, dipole +0.70 eV and work of separation 1.20 J/m², with a bare work function of 5.57 eV for TaP and P–O nearest across (its joined cell's furthest atom, of Y, moved 0.47 Å; less sure, for a rearranged bare slab)"], "bonding": "shortest distance across 1.68 Å (P–O, the film's atom first); contacts within 1.17 times their covalent radii and 0.7 Å of both atoms' shortest: P–O 1.0 per nm² at 1.68 Å, Ta–O 3.9 per nm² at 1.86–2.18 Å, P–Al 2.0 per nm² at 2.26–2.36 Å, P–Y 3.0 per nm² at 2.83–2.96 Å, Ta–Al 1.0 per nm² at 2.86 Å, Ta–Y 1.0 per nm² at 3.13 Å", "structure": {"cell_A": [[10.375, 0.0, 0.0], [-3.458, 9.782, 0.0], [0.0, 0.0, 48.0]], "symbols": "O Y Al O O O Y Y Al Al O O O O O O O O Al Al Al Al O O O O O O O O Y Y Al Al O O O O Y Y Al Al O O O O Y Y Al Al O O O O O O O O Al Al Al Al O O O O O O O O Y Y Al Al O O O O Y Y Al Al O O O O Y Y Al Al O O O O O O O O Al Al Al Al O O O O O O O O Y Y Al Al O O O O Y Y Al Al O O O O Y Y Al Al O O O O O O O O Al Al Al Al O O O O O O O O Y Y Al Al O O O O Y Y Al Al O O O O Y Y Al Al O O O O O O O O Al Al Al Al O O O O O O O O Y Y Al Al O O O Y Al O P Ta Ta P P Ta Ta P P Ta Ta P P Ta Ta P P Ta Ta P P Ta Ta P P Ta Ta P P Ta Ta P P Ta Ta P P Ta Ta P P Ta Ta P P Ta Ta P P Ta Ta P P Ta Ta P P Ta Ta P P Ta Ta P P Ta Ta P P Ta Ta P P Ta Ta P P Ta Ta P", "substrate_atoms": 200, "positions_from_the_learned_potential_A": [[2.89, 2.3, 6.87], [6.27, 4.74, 7.22], [4.39, 2.21, 7.64], [6.03, 1.92, 6.97], [2.37, 5.06, 7.65], [-0.4, 4.88, 7.58], [1.13, 3.18, 7.74], [0.95, 6.58, 8.06], [4.17, 7.96, 8.27], [7.53, 1.71, 7.96], [9.15, 1.07, 7.87], [2.61, 8.51, 7.98], [7.46, 6.0, 8.32], [4.8, 3.78, 8.4], [4.73, 6.34, 8.21], [7.62, 3.45, 8.41], [0.26, 8.62, 8.94], [1.24, 1.22, 8.95], [10.16, 0.24, 9.16], [-1.57, 4.86, 9.0], [3.47, 4.93, 9.08], [1.76, 9.61, 9.2], [6.73, 1.01, 9.42], [5.3, 8.72, 9.33], [2.34, 3.56, 9.76], [-0.52, 6.25, 9.83], [-0.54, 3.62, 9.96], [2.37, 6.26, 9.93], [-2.57, 8.49, 10.02], [4.19, 1.4, 9.43], [6.21, 6.73, 10.06], [6.19, 3.14, 10.22], [2.49, 1.82, 9.99], [-0.86, 7.96, 10.09], [4.67, 4.9, 10.64], [7.5, 4.93, 10.66], [2.14, 9.02, 10.89], [9.82, 0.8, 10.87], [0.88, 4.87, 11.17], [7.76, 0.02, 11.31], [2.6, 7.35, 11.28], [9.49, 2.49, 11.23], [4.29, 7.56, 11.69], [7.8, 2.3, 11.7], [-0.49, 8.42, 11.81], [2.28, 1.38, 11.71], [4.28, 0.58, 12.31], [-2.61, 9.16, 12.24], [7.79, 5.51, 12.29], [4.31, 4.3, 12.25], [5.27, 2.79, 12.28], [6.8, 6.98, 12.31], [0.14, 3.12, 12.51], [1.59, 6.66, 12.51], [-0.89, 5.78, 12.65], [2.62, 4.0, 12.65], [5.65, 9.19, 13.18], [6.45, 0.59, 13.18], [6.92, 2.45, 13.34], [1.73, 2.45, 13.34], [5.19, 7.34, 13.34], [-0.0, 7.34, 13.34], [4.72, 5.48, 13.51], [7.38, 4.3, 13.51], [0.89, 8.89, 14.03], [0.84, 0.89, 14.03], [3.32, 1.77, 14.18], [-1.59, 8.01, 14.18], [8.51, 2.06, 14.34], [3.6, 7.72, 14.34], [-0.86, 4.28, 14.4], [2.59, 5.5, 14.4], [2.59, 9.17, 14.4], [9.51, 0.61, 14.4], [0.47, 6.26, 14.86], [1.26, 3.52, 14.86], [6.08, 7.16, 15.03], [6.02, 2.62, 15.03], [2.59, -0.0, 15.46], [6.05, 4.89, 15.46], [7.78, 7.34, 15.46], [4.32, 2.45, 15.46], [8.18, 5.67, 15.89], [3.92, 4.11, 15.89], [9.21, 0.08, 16.06], [2.9, 9.7, 16.06], [4.32, 7.95, 16.52], [7.78, 1.83, 16.52], [0.86, 3.06, 16.52], [0.86, 6.72, 16.52], [2.57, 6.26, 16.58], [-0.84, 3.52, 16.58], [4.02, 1.28, 16.75], [-2.29, 8.51, 16.75], [1.17, 1.36, 16.89], [0.56, 8.42, 16.89], [7.05, 3.83, 17.41], [5.05, 5.95, 17.41], [3.46, 4.89, 17.58], [5.19, -0.0, 17.58], [0.0, 0.0, 17.58], [-1.73, 4.89, 17.58], [-0.14, 5.95, 17.75], [1.87, 3.83, 17.75], [5.75, 8.42, 18.27], [6.35, 1.36, 18.27], [2.9, 8.51, 18.41], [9.21, 1.28, 18.41], [4.35, 3.52, 18.58], [7.75, 6.26, 18.58], [2.59, 1.83, 18.64], [-0.86, 7.95, 18.64], [6.05, 6.72, 18.64], [6.05, 3.06, 18.64], [-2.29, 9.7, 19.1], [4.02, 0.08, 19.1], [-1.26, 4.11, 19.27], [2.99, 5.67, 19.27], [4.32, 9.78, 19.7], [0.86, 4.89, 19.7], [-0.86, 2.45, 19.7], [2.59, 7.34, 19.7], [0.84, 2.62, 20.13], [0.89, 7.16, 20.13], [6.45, 3.52, 20.29], [5.65, 6.26, 20.29], [7.78, 5.5, 20.76], [4.32, 4.28, 20.76], [4.32, 0.61, 20.76], [-2.59, 9.17, 20.76], [-1.59, 7.72, 20.81], [3.32, 2.06, 20.81], [3.6, 8.01, 20.98], [8.51, 1.77, 20.98], [6.02, 0.89, 21.13], [6.08, 8.89, 21.13], [2.2, 4.3, 21.65], [-0.47, 5.48, 21.65], [-0.0, 7.34, 21.81], [5.19, 7.34, 21.81], [1.73, 2.45, 21.81], [6.92, 2.45, 21.81], [1.26, 0.59, 21.98], [0.47, 9.19, 21.98], [7.81, 3.99, 22.51], [4.29, 5.77, 22.54], [6.78, 6.66, 22.63], [5.33, 3.12, 22.64], [1.59, 6.96, 22.82], [0.14, 2.79, 22.83], [2.6, 9.14, 22.84], [9.52, 0.61, 22.89], [-0.85, 4.25, 22.84], [2.58, 5.5, 22.93], [7.4, 1.36, 23.31], [4.69, 8.36, 23.37], [2.63, 2.3, 23.49], [-0.88, 7.54, 23.51], [6.05, 4.87, 23.92], [2.56, 0.02, 23.88], [4.33, 2.47, 23.92], [-2.59, 7.33, 23.91], [4.71, 0.76, 24.21], [-2.99, 9.0, 24.3], [2.31, 5.1, 24.67], [-0.53, 4.87, 24.43], [0.99, 3.16, 25.01], [0.77, 6.76, 25.02], [4.29, 7.86, 25.01], [7.78, 1.84, 24.95], [9.46, 1.31, 25.13], [2.59, 8.35, 25.14], [7.46, 6.12, 25.16], [4.66, 3.63, 25.21], [4.6, 6.22, 25.56], [7.44, 3.51, 25.36], [0.15, 8.76, 25.97], [1.62, 1.05, 25.89], [-3.34, 9.71, 26.03], [-1.62, 4.92, 25.98], [3.47, 4.87, 26.3], [5.09, 0.06, 25.84], [6.73, 0.92, 26.05], [5.37, 8.66, 26.16], [2.46, 3.43, 26.71], [-0.64, 6.33, 26.61], [-0.49, 3.63, 26.57], [2.42, 6.06, 27.61], [-2.56, 8.32, 26.9], [4.42, 1.38, 26.86], [6.27, 6.72, 27.05], [5.95, 2.98, 27.06], [2.74, 1.76, 27.09], [-0.89, 7.94, 27.26], [4.77, 4.69, 27.78], [7.6, 4.98, 27.57], [10.0, 0.71, 27.79], [4.35, 9.75, 27.76], [-0.83, 2.43, 27.67], [7.82, 2.21, 28.03], [7.73, 5.5, 41.13], [-1.75, 9.7, 39.91], [6.65, 6.91, 39.31], [-1.24, 7.48, 38.86], [7.28, 4.87, 37.9], [-2.37, 8.82, 36.94], [6.16, 6.21, 36.11], [-1.78, 6.72, 35.63], [6.73, 4.08, 34.83], [7.47, 8.05, 33.79], [5.59, 5.44, 32.97], [8.04, 5.95, 32.48], [-2.13, 9.15, 31.66], [6.92, 7.24, 30.65], [-0.36, 8.61, 29.97], [7.56, 5.12, 29.26], [0.12, 3.55, 41.13], [1.02, 7.74, 39.91], [-0.96, 4.95, 39.31], [1.52, 5.52, 38.86], [-0.32, 2.91, 37.9], [0.39, 6.86, 36.94], [-1.45, 4.25, 36.11], [0.99, 4.77, 35.63], [9.5, 2.13, 34.83], [-0.14, 6.11, 33.77], [8.37, 3.48, 32.99], [0.46, 4.01, 32.48], [0.73, 7.19, 31.64], [-0.73, 5.37, 30.68], [2.33, 6.56, 29.39], [-0.07, 3.24, 29.64], [2.89, 1.59, 41.13], [3.78, 5.78, 39.91], [1.81, 3.0, 39.31], [4.29, 3.56, 38.86], [2.44, 0.95, 37.9], [3.16, 4.9, 36.94], [1.31, 2.29, 36.11], [3.75, 2.81, 35.63], [1.89, 0.17, 34.83], [2.64, 4.15, 33.76], [0.78, 1.52, 32.99], [3.22, 2.02, 32.48], [3.39, 5.33, 31.59], [2.14, 3.34, 30.7], [5.06, 4.75, 29.81], [2.61, 1.22, 29.36], [4.96, 7.46, 41.13], [9.32, 1.87, 39.91], [3.89, 8.87, 39.31], [6.36, 9.43, 38.86], [4.52, 6.82, 37.9], [8.69, 0.99, 36.94], [3.39, 8.16, 36.11], [5.83, 8.68, 35.63], [3.96, 6.04, 34.83], [8.15, 0.21, 33.82], [2.84, 7.38, 33.0], [5.3, 7.89, 32.5], [8.97, 1.33, 31.76], [4.14, 9.27, 30.8], [0.16, 0.74, 29.93], [4.76, 7.33, 29.36], [2.2, 9.42, 41.13], [6.55, 3.83, 39.91], [4.58, 1.04, 39.31], [7.06, 1.61, 38.86], [1.75, 8.78, 37.9], [5.93, 2.95, 36.94], [4.08, 0.34, 36.11], [6.52, 0.85, 35.63], [1.2, 7.99, 34.83], [5.38, 2.19, 33.8], [0.07, 9.32, 32.96], [5.95, 0.08, 32.52], [6.13, 3.34, 31.69], [4.87, 1.4, 30.66], [7.81, 2.68, 30.05], [2.03, 9.12, 29.27]], "relaxed_positions_A": [[2.89, 2.3, 6.87], [6.27, 4.74, 7.22], [4.39, 2.21, 7.64], [6.03, 1.92, 6.97], [2.37, 5.06, 7.65], [-0.4, 4.88, 7.58], [1.13, 3.18, 7.74], [0.95, 6.58, 8.06], [4.17, 7.96, 8.27], [7.53, 1.71, 7.96], [9.15, 1.07, 7.87], [2.61, 8.51, 7.98], [7.46, 6.0, 8.32], [4.8, 3.78, 8.4], [4.73, 6.34, 8.21], [7.62, 3.45, 8.41], [0.26, 8.62, 8.94], [1.24, 1.22, 8.95], [10.16, 0.24, 9.16], [-1.57, 4.86, 9.0], [3.47, 4.93, 9.08], [1.76, 9.61, 9.2], [6.73, 1.01, 9.42], [5.3, 8.72, 9.33], [2.34, 3.56, 9.76], [-0.52, 6.25, 9.83], [-0.54, 3.62, 9.96], [2.37, 6.26, 9.93], [-2.57, 8.49, 10.02], [4.19, 1.4, 9.43], [6.21, 6.73, 10.06], [6.19, 3.14, 10.22], [2.49, 1.82, 9.99], [-0.86, 7.96, 10.09], [4.67, 4.9, 10.64], [7.5, 4.93, 10.66], [2.14, 9.02, 10.89], [9.82, 0.8, 10.87], [0.88, 4.87, 11.17], [7.76, 0.02, 11.31], [2.6, 7.35, 11.28], [9.49, 2.49, 11.23], [4.29, 7.56, 11.69], [7.8, 2.3, 11.7], [-0.49, 8.42, 11.81], [2.28, 1.38, 11.71], [4.28, 0.58, 12.31], [-2.61, 9.16, 12.24], [7.79, 5.51, 12.29], [4.31, 4.3, 12.25], [5.27, 2.79, 12.28], [6.8, 6.98, 12.31], [0.14, 3.12, 12.51], [1.59, 6.66, 12.51], [-0.89, 5.78, 12.65], [2.62, 4.0, 12.65], [5.65, 9.19, 13.18], [6.45, 0.59, 13.18], [6.92, 2.45, 13.34], [1.73, 2.45, 13.34], [5.19, 7.34, 13.34], [0.0, 7.34, 13.34], [4.72, 5.48, 13.51], [7.38, 4.3, 13.51], [0.89, 8.89, 14.03], [0.84, 0.89, 14.03], [3.32, 1.77, 14.18], [-1.59, 8.01, 14.18], [8.51, 2.06, 14.34], [3.6, 7.72, 14.34], [-0.86, 4.28, 14.4], [2.59, 5.5, 14.4], [2.59, 9.17, 14.4], [9.51, 0.61, 14.4], [0.47, 6.26, 14.86], [1.26, 3.52, 14.86], [6.08, 7.16, 15.03], [6.02, 2.62, 15.03], [2.59, 0.0, 15.46], [6.05, 4.89, 15.46], [7.78, 7.34, 15.46], [4.32, 2.45, 15.46], [8.18, 5.67, 15.89], [3.92, 4.11, 15.89], [9.21, 0.08, 16.06], [2.9, 9.7, 16.06], [4.32, 7.95, 16.52], [7.78, 1.83, 16.52], [0.86, 3.06, 16.52], [0.86, 6.72, 16.52], [2.57, 6.26, 16.58], [-0.84, 3.52, 16.58], [4.02, 1.28, 16.75], [-2.29, 8.51, 16.75], [1.17, 1.36, 16.89], [0.56, 8.42, 16.89], [7.05, 3.83, 17.41], [5.05, 5.95, 17.41], [3.46, 4.89, 17.58], [5.19, 0.0, 17.58], [0.0, 0.0, 17.58], [-1.73, 4.89, 17.58], [-0.14, 5.95, 17.75], [1.87, 3.83, 17.75], [5.75, 8.42, 18.27], [6.35, 1.36, 18.27], [2.9, 8.51, 18.41], [9.21, 1.28, 18.41], [4.35, 3.52, 18.58], [7.75, 6.26, 18.58], [2.59, 1.83, 18.64], [-0.86, 7.95, 18.64], [6.05, 6.72, 18.64], [6.05, 3.06, 18.64], [-2.29, 9.7, 19.1], [4.02, 0.08, 19.1], [-1.26, 4.11, 19.27], [2.99, 5.67, 19.27], [4.32, 9.78, 19.7], [0.86, 4.89, 19.7], [-0.86, 2.45, 19.7], [2.59, 7.34, 19.7], [0.84, 2.62, 20.13], [0.89, 7.16, 20.13], [6.45, 3.52, 20.29], [5.65, 6.26, 20.29], [7.78, 5.5, 20.76], [4.32, 4.28, 20.76], [4.32, 0.61, 20.76], [-2.59, 9.17, 20.76], [-1.59, 7.72, 20.81], [3.32, 2.06, 20.81], [3.6, 8.01, 20.98], [8.51, 1.77, 20.98], [6.02, 0.89, 21.13], [6.08, 8.89, 21.13], [2.2, 4.3, 21.65], [-0.47, 5.48, 21.65], [0.0, 7.34, 21.81], [5.19, 7.34, 21.81], [1.73, 2.45, 21.81], [6.92, 2.45, 21.81], [1.26, 0.59, 21.98], [0.47, 9.19, 21.98], [7.81, 3.99, 22.5], [4.29, 5.78, 22.54], [6.78, 6.66, 22.64], [5.33, 3.13, 22.63], [1.6, 6.96, 22.82], [0.14, 2.79, 22.83], [2.6, 9.14, 22.85], [9.52, 0.61, 22.9], [-0.85, 4.25, 22.84], [2.59, 5.5, 22.93], [7.4, 1.37, 23.31], [4.69, 8.35, 23.37], [2.64, 2.3, 23.49], [-0.89, 7.54, 23.5], [6.05, 4.87, 23.94], [2.57, 0.02, 23.89], [4.33, 2.47, 23.92], [-2.58, 7.33, 23.92], [4.71, 0.77, 24.21], [-2.99, 9.0, 24.3], [2.32, 5.11, 24.68], [-0.52, 4.88, 24.42], [1.0, 3.18, 25.02], [0.76, 6.76, 25.02], [4.3, 7.85, 25.02], [7.78, 1.85, 24.96], [9.44, 1.31, 25.16], [2.6, 8.35, 25.16], [7.47, 6.12, 25.17], [4.66, 3.64, 25.21], [4.61, 6.21, 25.58], [7.45, 3.53, 25.37], [0.15, 8.76, 25.94], [1.61, 1.06, 25.89], [-3.34, 9.71, 26.03], [-1.61, 4.92, 25.98], [3.47, 4.89, 26.33], [5.09, 0.06, 25.84], [6.72, 0.94, 26.04], [5.39, 8.65, 26.15], [2.48, 3.44, 26.72], [-0.64, 6.33, 26.6], [-0.47, 3.64, 26.56], [2.43, 6.04, 27.66], [-2.54, 8.33, 26.92], [4.4, 1.36, 26.87], [6.31, 6.74, 27.06], [5.92, 2.96, 27.07], [2.74, 1.76, 27.09], [-0.86, 7.94, 27.26], [4.77, 4.7, 27.8], [7.6, 4.98, 27.62], [9.99, 0.7, 27.78], [4.33, 9.73, 27.72], [-0.82, 2.42, 27.64], [7.83, 2.22, 27.99], [7.68, 5.45, 41.14], [-1.8, 9.65, 39.92], [6.6, 6.86, 39.33], [-1.3, 7.43, 38.88], [7.23, 4.82, 37.91], [-2.43, 8.77, 36.95], [6.1, 6.16, 36.12], [-1.83, 6.67, 35.65], [6.68, 4.03, 34.84], [7.43, 8.02, 33.8], [5.53, 5.39, 32.98], [7.99, 5.9, 32.52], [-2.2, 9.13, 31.65], [6.88, 7.18, 30.68], [-0.39, 8.63, 29.99], [7.51, 5.07, 29.29], [0.07, 3.5, 41.14], [0.96, 7.69, 39.92], [-1.01, 4.9, 39.33], [1.47, 5.47, 38.88], [-0.38, 2.86, 37.91], [0.34, 6.81, 36.95], [-1.51, 4.2, 36.12], [0.93, 4.72, 35.65], [9.44, 2.08, 34.84], [-0.18, 6.07, 33.77], [8.32, 3.43, 33.02], [0.39, 3.95, 32.51], [0.69, 7.15, 31.61], [-0.8, 5.31, 30.7], [2.32, 6.62, 29.43], [-0.13, 3.21, 29.64], [2.83, 1.54, 41.14], [3.73, 5.73, 39.92], [1.76, 2.95, 39.33], [4.23, 3.51, 38.88], [2.39, 0.9, 37.91], [3.11, 4.85, 36.95], [1.26, 2.24, 36.12], [3.7, 2.76, 35.65], [1.83, 0.12, 34.84], [2.59, 4.12, 33.76], [0.73, 1.47, 33.01], [3.17, 1.97, 32.51], [3.35, 5.29, 31.54], [2.05, 3.27, 30.71], [5.04, 4.68, 29.8], [2.54, 1.2, 29.38], [4.91, 7.41, 41.14], [9.26, 1.82, 39.92], [3.83, 8.82, 39.33], [6.31, 9.38, 38.88], [4.46, 6.77, 37.91], [8.64, 0.94, 36.95], [3.33, 8.11, 36.12], [5.77, 8.63, 35.65], [3.91, 5.99, 34.84], [8.11, 0.19, 33.82], [2.79, 7.32, 33.0], [5.24, 7.85, 32.53], [8.92, 1.32, 31.75], [4.12, 9.25, 30.8], [0.07, 0.7, 29.91], [4.76, 7.32, 29.38], [2.14, 9.37, 41.14], [6.5, 3.78, 39.92], [4.52, 0.99, 39.33], [7.0, 1.56, 38.88], [1.7, 8.73, 37.91], [5.87, 2.9, 36.95], [4.03, 0.29, 36.12], [6.47, 0.8, 35.65], [1.14, 7.94, 34.84], [5.33, 2.15, 33.81], [0.01, 9.26, 32.98], [5.9, 0.04, 32.53], [6.1, 3.3, 31.7], [4.82, 1.39, 30.67], [7.73, 2.59, 30.0], [2.02, 9.13, 29.23]], "largest_force_eV_per_A": 0.019}, "notes_on_the_results": {"warnings": ["Y₃Al₅O₁₂'s bare levels, and so the dipole, are those of its partly filled plane, and may be far from a real surface's. So may the line-up, where the crystals hardly bond.", "TaP has few states at its Fermi level, which its faces, strain or doping can therefore move, and it's calculated without spin–orbit coupling.", "Alone, the slab of Y₃Al₅O₁₂ has rearranged, moving an atom of O by 2.8 Å. Its bare levels are that slab's, and the work is measured against it."]}, "run_times": ["structure search with the learned potential PET-MAD and D3 (280 atoms): 939 s on 16 vCPUs (Intel Xeon).", "r²SCAN+rVV10 potentials and edges of a bulk crystal in our DFT code (80 atoms): 13 s on 16 vCPUs (AMD EPYC).", "HSE06 band edges of a bulk crystal in our DFT code (80 atoms): 28 s on 60 vCPUs (AMD EPYC).", "r²SCAN+rVV10 relaxation of a slab in our DFT code, 5 runs (80 to 280 atoms): 92 to 1,590 s each on 16 vCPUs (Intel Xeon).", "r²SCAN+rVV10 single point of a slab in our DFT code, 2 runs (280 atoms): 440 to 845 s each on 60 vCPUs (Intel Xeon).", "r²SCAN+rVV10 single point of a slab in our DFT code, 3 runs (80 to 200 atoms): 57 to 789 s each on 16 vCPUs (Intel Xeon)."]}